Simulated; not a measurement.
{"formula": "Y11Mg9Pt4", "space_group": "Cmmm", "property": "orbital make-up of the electronic states", "method": {"name": "r²SCAN, with Löwdin's projections of the states", "program": "our DFT code", "known_error": "In our tests on 61 crystals, our DFT code and VASP agreed within 0.05 eV on a centre and 1 point on a share nine times in ten, but another choice of orbitals often changes a share by 10 to 60% of itself, and typically moves a centre by 0.1 eV, or by 0.3 for an early metal's d and 0.7 for a metal's p."}, "notes": ["Our DFT code projects the states on free atoms' orbitals, made orthogonal by Löwdin's method, and our own script averages over energy, so counts and shares are approximate.", "A shell's centre is the mean energy of the middle 80% of its filled states, over all its element's atoms, and its marks are the means around their 10% and 90% points. Its count includes its share of the bonds, so a formally empty shell has one too.", "Energies are from the Fermi level, and states are counted down to −12 eV, or −17 for Y 4d. A shell may have gaps between its marks, so its centre is a mean and needn't be a level. Weight in a distant band can pull a mark far out, and the centre too.", "Densities of states are of both spins, and are converged to about 5%, except beside narrow peaks and in dips. Those at the Fermi level are averaged over about 0.1 eV, so beside a steep edge they take in its tail.", "The rest of the states lies in shells that aren't named, such as most elements' outer s, or in no orbital, as between the atoms. Most metals' empty p shells aren't projected on, so their neighbours' counts and shares take in part of that weight.", "The d shell of Y is wide enough to take in part of the neighbours' states, so its weight in the filled states and at the Fermi level can be too high.", "These states are calculated without spin–orbit coupling, which would split Pt 5d."], "caution": "The crystal's structure or ground state is in some doubt; see the notes after the results.", "structure": {"cell": {"a": 14.749, "b": 22.288, "c": 3.699}, "sites": [["Y", "2a", 0, 0, 0], ["Y", "4g", 0.3104, 0, 0], ["Y", "4i", 0, 0.1583, 0], ["Y", "4i", 0, 0.3728, 0], ["Y", "8p", 0.2471, 0.1684, 0], ["Mg", "2c", 0.5, 0, 0.5], ["Mg", "8q", 0.1059, 0.2614, 0.5], ["Mg", "8q", 0.1464, 0.071, 0.5], ["Pt", "8q", 0.1497, 0.3998, 0.5]], "relaxed_in": "r²SCAN", "starting_structure": "a guess, made by putting other elements into another crystal's structure, and relaxing or resizing it with learned potentials"}, "values": {"filled_shells": {"Y 4d": {"electrons_per_atom": 2.4, "centre_eV": -1.6, "lower_mark_eV": -4.0, "upper_mark_eV": -0.2}, "Pt 5d": {"electrons_per_atom": 9.0, "centre_eV": -3.6, "lower_mark_eV": -4.2, "upper_mark_eV": -2.7}}, "states_at_the_fermi_level_per_eV_per_atom": 0.86, "mean_states_per_eV_per_atom_in_ranges_from_the_fermi_level": {"−1.5 to 0 eV": 0.64, "−0.3 to 0 eV": 0.81, "0 to 0.3 eV": 0.8, "0 to 1.5 eV": 0.65}, "shares_at_the_fermi_level_percent": {"Y 4d": 67, "Pt 5d": 2, "the rest": 31}, "states_at_the_fermi_level_per_eV_per_atom_of_its_element": {"Y 4d": 1.27, "Pt 5d": 0.11}}, "ground_state": {"method": "r²SCAN", "program": "our DFT code", "energy_above_hull_meV_per_atom": 0, "magnetic_order": "ferromagnetic", "kind_of_order_is_decided_in_this_method": false}, "notes_on_the_results": {"notes": ["Within 1.5 eV of the Fermi level the density of states, per eV and atom and averaged over about 0.1 eV, is highest (0.87) at −0.05 eV. Within 1.5 eV of the Fermi level it is lowest (0.32) at the lower end of that range.", "The remaining notes are on the crystal's structure and ground state.", "The magnetic order is undecided, since the lowest states are too close to rank with confidence. DFT often gives a metal weak moments that the real one lacks, so this one's may not be real."]}, "run_times": {"this_property": ["Our DFT code, r²SCAN single point with density of states (24 atoms, 90 k-points, 648-point k-mesh for the density of states, spin-polarised): 6.5 min on 16 vCPUs (Intel Xeon)."]}}